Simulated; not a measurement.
{"material": "C2/m As₂Te₃(100) on C2/c Y₂SiO₅(11-1)", "family": "junctions of semiconductors and insulators", "design": {"substrate": "Y2SiO5", "film": "As2Te3", "fit": 1}, "method": "One abrupt interface between two stoichiometric slabs in vacuum, at 0 K, with the film strained to the substrate. Indices are on the axes of each space group's standard setting. Each crystal was relaxed beforehand in r²SCAN+rVV10 in VASP. The learned potential PET-MAD ranked its faces and endings, and with D3 chose the arrangement, and but for magnetic metals and some other magnets set the film's thinning and inner displacements and each slab's far face, which DFT holds as they are. r²SCAN+rVV10 in our DFT code (PAW, 480 eV, dipole correction) relaxed up to 6 Å on each side of the interface, and the same atoms of each slab alone, for up to three pairs of endings. The values are those of the pair with the highest work of separation less the cost of its two cuts, which is the potential's less what the bare slabs gain in DFT. Band edges are those of the unstrained bulk crystals in HSE06, plus any spin–orbit shift from r²SCAN in VASP, lined up by the atoms' potentials in each slab's middle, and followed to the interface along any field there.", "check_against_measurements": {"summary": "The valence offsets were compared with published measurements on 103 pairs, whatever face was measured, and the conduction offsets on 40, many of them derived from measured gaps. They were 0.91 and 0.93 eV off (root mean square). Half of the valence offsets were within 0.38 eV, but 19 missed by over 1 eV, and the worst by 3.9 eV. Sorted afterwards, those with a face that is said to be made neutral by a partly filled plane, or with a warning of a field, did no better than predicting no change, and those with a gap of over 6 eV were about 1.2 eV off. The work and the dipole are unchecked. About a fifth of the library was added after this comparison: most of its magnets, ordered alloys and semimetals, every crystal of over 24 atoms, and those with Pr, Nd or a noble gas.", "properties": {"valence offset": {"bar": "missed, with a mean error in a change of 0.92 eV, against a bar of 0.35 and 1.76 for predicting no change", "least_change_taken_as_resolved": "0.95 eV"}, "conduction offset": {"bar": "missed, with a mean error in a change of 0.70 eV, against a bar of 0.35 and 1.42 for predicting no change", "least_change_taken_as_resolved": "0.95 eV"}}}, "known_limit": "Our DFT code often warns that a k-mesh, which is shifted off Γ, lacks the crystal's symmetry. For 107 bulk crystals with that warning, the HSE06 gaps were within 0.1 eV of VASP's. Its effect on the slabs is untested.", "warnings": ["Spin–orbit coupling may close or invert As₂Te₃'s gap, which these edges don't allow for, so they may be out by a few tenths of an eV.", "Only those faces of Y₂SiO₅ that have small cells were tried, so it may have one of lower energy.", "Nothing tests how far the two crystals would react in time, or whether this interface could be grown. Other faces, endings or oxygen contents can give very different values."], "caution": "Some of these results are doubtful; see the notes after them.", "substrate": {"formula": "Y2SiO5", "space_group": "C2/c", "lattice_lengths_A": [14.412, 6.704, 10.377], "face": "(11-1)", "cells_in_the_ending": 1, "outer_planes_before_relaxing": "YO₂, YSiO₃ at 0.9 Å, Y₂O at 1.6 Å, O₂ at 2.1 Å (the cut goes through a plane of YO₃, and leaves it partly filled, with YO₂)", "on_the_relaxed_bare_face": "each element's outermost atom lies at a depth of 0.0 Å for O, 0.3 Å for Y and 1.0 Å for Si", "hse06_gap_eV": 6.56, "r2scan_rvv10_gap_without_spin_orbit_coupling_eV": 5.42, "spin_orbit_coupling_included": true, "bare_ionisation_energy_eV": 6.91, "bare_electron_affinity_eV": 0.35}, "film": {"formula": "As2Te3", "space_group": "C2/m", "lattice_lengths_A": [14.653, 4.022, 10.022], "face": "(100)", "cells_in_the_ending": 1, "outer_planes_before_relaxing": "Te, AsTe at 1.3 Å, AsTe at 2.6 Å", "on_the_relaxed_bare_face": "each element's outermost atom lies at a depth of 0.0 Å for Te and 1.2 Å for As", "note": "The lattice lengths are the unstrained crystal's, and the bare levels the strained film's.", "hse06_gap_eV": 0.67, "r2scan_rvv10_gap_without_spin_orbit_coupling_eV": 0.57, "spin_orbit_coupling_included": true, "bare_ionisation_energy_eV": 4.85, "bare_electron_affinity_eV": 4.18}, "fit": "2 cells of As₂Te₃(100) on 1 of Y₂SiO₅(11-1), with [010] along [1-10], in 75.9 Å² and 208 atoms; the film is strained by −1.1% and −4.8% in the plane and +2.7% along its normal", "values": {"valence_offset_eV": 2.4, "conduction_offset_eV": -3.5, "work_of_separation_J_per_m2": 0.34, "shortest_distance_across_A": 2.73, "interface_dipole_eV": 0.34, "alignment": "straddling (type I), with the lower conduction edge in As₂Te₃ and the higher valence edge in As₂Te₃"}, "standard_errors": {}, "definitions": {"valence_offset_eV": "The film's valence edge less the substrate's.", "conduction_offset_eV": "The film's conduction edge less the substrate's.", "work_of_separation_J_per_m2": "The energy to part the interface into two relaxed slabs, with the film still strained.", "shortest_distance_across_A": "The shortest distance between an atom of the substrate and one of the film.", "interface_dipole_eV": "How far joining raises the film's levels against the substrate's, from where a common vacuum level puts them."}, "search": ["the learned potential PET-MAD, with D3's dispersion, relaxed 32 placings, and has a work of separation of 0.41 J/m² for this one", "Y₂SiO₅ ends, before relaxing and in one cell of its face, in YO₂, YSiO₃ at 0.9 Å, Y₂O at 1.6 Å, O₂ at 2.1 Å (the cut goes through a plane of YO₃, and leaves it partly filled, with YO₂)", "As₂Te₃ ends, before relaxing and in one cell of its face, in Te, AsTe at 1.3 Å, AsTe at 2.6 Å"], "other_endings": [], "bonding": "shortest distance across 2.73 Å (As–O, the film's atom first); contacts within 1.17 times their covalent radii and 0.7 Å of both atoms' shortest: Te–Y 4.0 per nm² at 3.37–3.72 Å", "structure": {"cell_A": [[7.948, 0.0, 0.0], [-0.104, 9.545, 0.0], [0.0, 0.0, 67.2]], "symbols": "O O Y O O Y O Si O Y Y O O O Si O O Si O O O Y Y O Si O Y O O Y O O O O Y O O Y O Si O Y Y O O O Si O O Si O O O Y Y O Si O Y O O Y O O O O Y O O Y O Si O Y Y O O O Si O O Si O O O Y Y O Si O Y O O Y O O O O Y O O Y O Si O Y Y O O O Si O O Si O O O Y Y O Si O Y O O Y O O Te As Te As Te Te As Te As Te Te As Te As Te Te As Te As Te Te As Te As Te Te As Te As Te Te As Te As Te Te As Te As Te Te As Te As Te Te As Te As Te Te As Te As Te Te As Te As Te Te As Te As Te Te As Te As Te Te As Te As Te Te As Te As Te", "substrate_atoms": 128, "positions_from_the_learned_potential_A": [[3.55, 8.67, 7.39], [0.92, 3.66, 7.56], [4.08, 6.62, 7.71], [0.16, 1.09, 8.49], [2.62, 1.52, 8.17], [1.41, 8.83, 8.26], [5.45, 4.92, 8.18], [1.23, 2.33, 8.41], [2.19, 6.56, 8.59], [4.39, 0.55, 8.97], [0.46, 5.21, 9.03], [7.53, 7.51, 9.03], [4.87, 7.45, 9.54], [5.33, 2.5, 9.53], [5.3, 4.13, 9.59], [1.17, 2.96, 9.96], [2.55, 8.98, 10.09], [6.35, 7.93, 10.08], [6.09, 9.52, 10.3], [6.7, 4.43, 10.44], [4.0, 4.66, 10.43], [3.17, 6.75, 10.95], [7.22, 1.97, 10.85], [1.36, 5.56, 11.11], [2.29, 0.06, 11.57], [6.56, 7.28, 11.55], [2.39, 3.55, 11.69], [0.72, 0.31, 11.74], [3.17, 1.41, 11.74], [7.48, 5.4, 12.36], [2.82, 8.43, 12.5], [0.4, 3.33, 12.62], [6.28, 1.48, 12.86], [3.73, 5.92, 13.02], [7.01, 8.9, 13.1], [3.51, 3.38, 13.71], [5.94, 4.47, 13.71], [4.28, 1.24, 13.74], [0.18, 7.06, 13.82], [4.36, 4.74, 13.95], [5.17, 8.8, 14.31], [7.34, 2.8, 14.5], [3.34, 7.6, 14.56], [2.6, 0.2, 14.87], [7.85, 0.33, 15.03], [0.32, 4.82, 15.22], [0.21, 6.44, 15.32], [4.05, 5.29, 15.47], [5.45, 1.88, 15.58], [1.34, 0.72, 15.73], [1.23, 2.35, 15.83], [1.64, 6.84, 16.02], [6.89, 6.97, 16.18], [6.05, 9.11, 16.49], [2.15, 4.36, 16.55], [4.22, 7.9, 16.74], [5.13, 2.43, 17.1], [1.37, 0.11, 17.23], [5.22, 5.93, 17.31], [3.56, 2.69, 17.34], [5.99, 3.79, 17.34], [2.38, 7.8, 17.95], [5.77, 1.24, 18.03], [3.21, 5.69, 18.19], [1.16, 3.86, 18.45], [6.56, 8.31, 18.61], [2.0, 1.74, 18.69], [6.33, 5.76, 19.3], [0.82, 6.86, 19.3], [7.1, 3.62, 19.33], [3.01, 9.44, 19.41], [7.19, 7.12, 19.54], [0.16, 1.64, 19.9], [2.22, 5.19, 20.1], [6.28, 0.44, 20.15], [5.43, 2.58, 20.46], [2.73, 2.71, 20.62], [3.15, 7.2, 20.81], [3.04, 8.83, 20.92], [6.87, 7.67, 21.06], [0.33, 4.26, 21.18], [4.17, 3.11, 21.32], [4.06, 4.73, 21.42], [4.47, 9.22, 21.61], [1.77, 9.35, 21.77], [1.03, 1.95, 22.08], [4.98, 6.75, 22.14], [7.15, 0.74, 22.33], [0.01, 4.81, 22.69], [4.19, 2.49, 22.82], [0.1, 8.31, 22.9], [6.39, 5.07, 22.93], [0.87, 6.17, 22.93], [5.31, 0.65, 23.54], [0.65, 3.63, 23.62], [6.04, 8.07, 23.78], [3.99, 6.2, 24.02], [1.51, 1.11, 24.16], [4.86, 4.14, 24.29], [1.24, 8.11, 24.88], [3.65, 9.27, 24.9], [1.98, 5.94, 24.9], [5.85, 2.28, 25.1], [2.07, 9.48, 25.08], [3.01, 3.92, 25.51], [5.08, 7.58, 25.78], [1.15, 2.78, 25.73], [0.37, 4.89, 26.18], [5.62, 5.07, 26.24], [6.24, 0.04, 26.34], [6.0, 1.63, 26.59], [1.79, 0.55, 26.56], [3.19, 6.47, 26.63], [7.03, 5.42, 27.06], [6.96, 7.05, 27.08], [7.44, 2.08, 27.23], [4.77, 2.05, 27.59], [3.89, 4.31, 27.59], [-0.07, 9.01, 27.73], [2.16, 3.01, 28.06], [3.1, 7.18, 28.11], [6.97, 4.67, 28.49], [3.0, 0.76, 28.37], [1.66, 7.88, 28.36], [4.14, 8.44, 27.92], [0.33, 2.97, 29.08], [3.52, 5.93, 29.05], [0.92, 0.88, 29.3], [6.99, 0.59, 59.81], [4.9, 8.72, 58.61], [1.01, 3.88, 58.35], [6.96, 2.19, 57.27], [6.92, 6.72, 56.84], [1.03, 0.36, 56.25], [4.95, 4.92, 55.81], [6.94, 3.24, 54.73], [6.9, 7.94, 54.51], [4.92, 6.57, 53.28], [1.02, 1.07, 52.23], [6.88, 9.24, 50.99], [6.95, 4.36, 50.8], [0.99, 2.71, 49.71], [0.95, 7.29, 49.36], [6.97, 0.9, 48.64], [6.92, 5.49, 48.28], [0.97, 3.84, 47.2], [0.93, 8.5, 47.01], [6.9, 7.13, 45.78], [6.98, 1.63, 44.72], [4.99, 0.26, 43.49], [0.98, 4.92, 43.3], [6.95, 3.27, 42.21], [6.9, 7.85, 41.86], [1.0, 1.47, 41.14], [4.93, 6.05, 40.78], [6.92, 4.41, 39.69], [6.89, 9.06, 39.5], [4.9, 7.69, 38.27], [1.01, 2.2, 37.22], [6.97, 0.77, 36.06], [6.94, 5.44, 35.75], [0.97, 3.79, 34.69], [0.88, 8.4, 34.23], [6.97, 2.01, 33.72], [6.89, 6.49, 33.22], [0.94, 4.84, 32.1], [0.91, 0.09, 31.81], [6.77, 8.14, 30.75], [3.02, 0.59, 59.81], [0.93, 8.72, 58.61], [4.98, 3.88, 58.35], [2.99, 2.19, 57.27], [2.95, 6.72, 56.84], [5.0, 0.36, 56.25], [0.97, 4.92, 55.81], [2.96, 3.24, 54.73], [2.93, 7.94, 54.51], [0.94, 6.57, 53.28], [4.99, 1.07, 52.23], [2.9, 9.24, 50.99], [2.97, 4.36, 50.8], [4.96, 2.71, 49.71], [4.92, 7.29, 49.36], [3.0, 0.9, 48.64], [2.95, 5.49, 48.28], [4.94, 3.84, 47.2], [4.91, 8.5, 47.01], [2.92, 7.13, 45.78], [3.0, 1.63, 44.72], [1.02, 0.26, 43.49], [4.96, 4.92, 43.3], [2.97, 3.27, 42.21], [2.93, 7.85, 41.86], [4.98, 1.47, 41.14], [0.96, 6.05, 40.78], [2.95, 4.41, 39.69], [2.92, 9.06, 39.5], [0.93, 7.69, 38.27], [4.98, 2.2, 37.22], [3.0, 0.76, 36.05], [2.97, 5.45, 35.81], [4.95, 3.78, 34.62], [4.93, 8.31, 34.37], [2.99, 1.94, 33.69], [2.95, 6.58, 33.35], [4.88, 4.84, 32.1], [5.03, 0.14, 32.1], [2.96, 8.35, 30.96]], "relaxed_positions_A": [[3.55, 8.67, 7.39], [0.92, 3.66, 7.56], [4.08, 6.62, 7.71], [0.16, 1.09, 8.49], [2.62, 1.52, 8.17], [1.41, 8.83, 8.26], [5.45, 4.92, 8.18], [1.23, 2.33, 8.41], [2.19, 6.56, 8.59], [4.39, 0.55, 8.97], [0.46, 5.21, 9.03], [7.53, 7.51, 9.03], [4.87, 7.45, 9.54], [5.33, 2.5, 9.53], [5.3, 4.13, 9.59], [1.17, 2.96, 9.96], [2.55, 8.98, 10.09], [6.35, 7.93, 10.08], [6.09, 9.52, 10.3], [6.7, 4.43, 10.44], [4.0, 4.66, 10.43], [3.17, 6.75, 10.95], [7.22, 1.97, 10.85], [1.36, 5.56, 11.11], [2.29, 0.06, 11.57], [6.56, 7.28, 11.55], [2.39, 3.55, 11.69], [0.72, 0.31, 11.74], [3.17, 1.41, 11.74], [7.48, 5.4, 12.36], [2.82, 8.43, 12.5], [0.4, 3.33, 12.62], [6.28, 1.48, 12.86], [3.73, 5.92, 13.02], [7.01, 8.9, 13.1], [3.51, 3.38, 13.71], [5.94, 4.47, 13.71], [4.28, 1.24, 13.74], [0.18, 7.06, 13.82], [4.36, 4.74, 13.95], [5.17, 8.8, 14.31], [7.34, 2.8, 14.5], [3.34, 7.6, 14.56], [2.6, 0.2, 14.87], [7.85, 0.33, 15.03], [0.32, 4.82, 15.22], [0.21, 6.44, 15.32], [4.05, 5.29, 15.47], [5.45, 1.88, 15.58], [1.34, 0.72, 15.73], [1.23, 2.35, 15.83], [1.64, 6.84, 16.02], [6.89, 6.97, 16.18], [6.05, 9.11, 16.49], [2.15, 4.36, 16.55], [4.22, 7.9, 16.74], [5.13, 2.43, 17.1], [1.37, 0.11, 17.23], [5.22, 5.93, 17.31], [3.56, 2.69, 17.34], [5.99, 3.79, 17.34], [2.38, 7.8, 17.95], [5.77, 1.24, 18.03], [3.21, 5.69, 18.19], [1.16, 3.86, 18.45], [6.56, 8.31, 18.61], [2.0, 1.74, 18.69], [6.33, 5.76, 19.3], [0.82, 6.86, 19.3], [7.1, 3.62, 19.33], [3.01, 9.44, 19.41], [7.19, 7.12, 19.54], [0.16, 1.64, 19.9], [2.22, 5.19, 20.1], [6.28, 0.44, 20.15], [5.43, 2.58, 20.46], [2.73, 2.71, 20.62], [3.15, 7.2, 20.81], [3.04, 8.83, 20.92], [6.87, 7.67, 21.06], [0.33, 4.26, 21.18], [4.17, 3.11, 21.32], [4.06, 4.73, 21.42], [4.47, 9.22, 21.61], [1.77, 9.35, 21.77], [1.03, 1.95, 22.08], [4.98, 6.75, 22.14], [7.15, 0.74, 22.33], [0.01, 4.81, 22.69], [4.19, 2.49, 22.82], [0.1, 8.31, 22.9], [6.39, 5.07, 22.93], [0.87, 6.17, 22.93], [5.31, 0.65, 23.54], [0.65, 3.63, 23.62], [6.04, 8.07, 23.78], [3.98, 6.21, 24.02], [1.53, 1.12, 24.15], [4.85, 4.14, 24.28], [1.23, 8.12, 24.89], [3.65, 9.25, 24.9], [1.98, 5.95, 24.9], [5.85, 2.29, 25.09], [2.08, 9.49, 25.07], [3.01, 3.94, 25.51], [5.09, 7.57, 25.77], [1.16, 2.79, 25.71], [0.38, 4.9, 26.19], [5.63, 5.09, 26.22], [6.23, 0.04, 26.33], [6.0, 1.63, 26.57], [1.82, 0.56, 26.56], [3.2, 6.48, 26.63], [7.03, 5.42, 27.05], [6.96, 7.06, 27.09], [7.45, 2.07, 27.21], [4.79, 2.06, 27.59], [3.9, 4.33, 27.58], [-0.05, 9.01, 27.68], [2.17, 3.02, 28.04], [3.1, 7.19, 28.11], [6.95, 4.65, 28.48], [3.01, 0.77, 28.36], [1.66, 7.88, 28.36], [4.14, 8.45, 27.95], [0.33, 2.98, 29.04], [3.51, 5.93, 29.05], [0.93, 0.89, 29.3], [6.97, 0.61, 59.88], [4.88, 8.74, 58.68], [0.99, 3.9, 58.43], [6.94, 2.21, 57.34], [6.9, 6.74, 56.92], [1.01, 0.38, 56.33], [4.93, 4.94, 55.88], [6.92, 3.26, 54.8], [6.88, 7.96, 54.58], [4.9, 6.59, 53.35], [1.0, 1.09, 52.3], [6.86, 9.26, 51.06], [6.93, 4.38, 50.87], [0.97, 2.73, 49.78], [0.93, 7.31, 49.43], [6.95, 0.92, 48.71], [6.91, 5.51, 48.36], [0.95, 3.86, 47.27], [0.92, 8.52, 47.08], [6.88, 7.15, 45.85], [6.96, 1.65, 44.8], [4.97, 0.28, 43.56], [0.96, 4.94, 43.37], [6.93, 3.3, 42.28], [6.88, 7.87, 41.93], [0.98, 1.49, 41.21], [4.91, 6.07, 40.85], [6.9, 4.43, 39.77], [6.87, 9.09, 39.58], [4.89, 7.71, 38.34], [0.99, 2.22, 37.29], [6.95, 0.78, 36.13], [6.93, 5.45, 35.84], [0.95, 3.79, 34.79], [0.86, 8.39, 34.3], [6.94, 2.0, 33.81], [6.88, 6.51, 33.29], [0.92, 4.86, 32.2], [0.92, 0.07, 31.91], [6.78, 8.12, 30.82], [3.0, 0.61, 59.88], [0.91, 8.74, 58.68], [4.96, 3.9, 58.43], [2.97, 2.21, 57.34], [2.93, 6.74, 56.92], [4.98, 0.38, 56.33], [0.95, 4.94, 55.88], [2.94, 3.26, 54.8], [2.91, 7.96, 54.58], [0.92, 6.59, 53.35], [4.98, 1.09, 52.3], [2.89, 9.26, 51.06], [2.96, 4.38, 50.87], [4.95, 2.73, 49.78], [4.9, 7.31, 49.43], [2.98, 0.92, 48.71], [2.93, 5.51, 48.36], [4.92, 3.86, 47.27], [4.89, 8.52, 47.08], [2.91, 7.15, 45.85], [2.98, 1.65, 44.8], [1.0, 0.28, 43.56], [4.94, 4.94, 43.37], [2.95, 3.3, 42.28], [2.91, 7.87, 41.93], [4.96, 1.49, 41.21], [0.94, 6.07, 40.85], [2.93, 4.43, 39.77], [2.9, 9.09, 39.58], [0.91, 7.71, 38.34], [4.96, 2.22, 37.29], [2.98, 0.78, 36.1], [2.94, 5.45, 35.91], [4.93, 3.78, 34.72], [4.91, 8.29, 34.46], [2.96, 1.97, 33.75], [2.93, 6.61, 33.43], [4.87, 4.86, 32.21], [4.98, 0.07, 32.17], [2.92, 8.24, 31.01]], "largest_force_eV_per_A": 0.078}, "notes_on_the_results": {"warnings": ["Y₂SiO₅'s bare levels, and so the dipole, are those of its partly filled plane, and may be far from a real surface's. So may the line-up, where the crystals hardly bond."]}, "run_times": ["structure search with the learned potential PET-MAD and D3 (208 atoms): 677 s on 16 vCPUs (AMD EPYC).", "r²SCAN+rVV10 potentials and edges of a bulk crystal in our DFT code, 2 runs (10 to 32 atoms): 6 to 22 s each on 16 vCPUs (AMD EPYC, Intel Xeon).", "HSE06 band edges of a bulk crystal in our DFT code (32 atoms): 7 s on 60 vCPUs (AMD EPYC).", "HSE06 band edges of a bulk crystal in our DFT code (10 atoms): 19 s on 16 vCPUs (AMD EPYC).", "r²SCAN+rVV10 relaxation of a slab in our DFT code, 3 runs (80 to 208 atoms): 65 to 1,728 s each on 16 vCPUs (AMD EPYC).", "r²SCAN+rVV10 single point of a slab in our DFT code, 3 runs (80 to 208 atoms): 73 to 660 s each on 16 vCPUs (AMD EPYC, Intel Xeon)."]}